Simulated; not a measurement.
{"material": "Pm-3m Ca₃PN(110) on P2₁3 ZrOS(110)", "family": "junctions of semiconductors and insulators", "design": {"substrate": "ZrOS", "film": "Ca3PN", "fit": 1}, "method": "One abrupt interface between two stoichiometric slabs in vacuum, at 0 K, with the film strained to the substrate. Indices are on the axes of each space group's standard setting. Each crystal was relaxed beforehand in r²SCAN+rVV10 in VASP. The learned potential PET-MAD ranked its faces and endings, and with D3 chose the arrangement, and but for magnetic metals and some other magnets set the film's thinning and inner displacements and each slab's far face, which DFT holds as they are. r²SCAN+rVV10 in our DFT code (PAW, 480 eV, dipole correction) relaxed up to 6 Å on each side of the interface, and the same atoms of each slab alone, for up to three pairs of endings. The values are those of the pair with the highest work of separation less the cost of its two cuts, which is the potential's less what the bare slabs gain in DFT. Band edges are those of the unstrained bulk crystals in HSE06, plus any spin–orbit shift from r²SCAN in VASP, lined up by the atoms' potentials in each slab's middle, and followed to the interface along any field there.", "check_against_measurements": {"summary": "The valence offsets were compared with published measurements on 103 pairs, whatever face was measured, and the conduction offsets on 40, many of them derived from measured gaps. They were 0.91 and 0.93 eV off (root mean square). Half of the valence offsets were within 0.38 eV, but 19 missed by over 1 eV, and the worst by 3.9 eV. Sorted afterwards, those with a face that is said to be made neutral by a partly filled plane, or with a warning of a field, did no better than predicting no change, and those with a gap of over 6 eV were about 1.2 eV off. The work and the dipole are unchecked. About a fifth of the library was added after this comparison: most of its magnets, ordered alloys and semimetals, every crystal of over 24 atoms, and those with Pr, Nd or a noble gas.", "properties": {"valence offset": {"bar": "missed, with a mean error in a change of 0.92 eV, against a bar of 0.35 and 1.76 for predicting no change", "least_change_taken_as_resolved": "0.95 eV"}, "conduction offset": {"bar": "missed, with a mean error in a change of 0.70 eV, against a bar of 0.35 and 1.42 for predicting no change", "least_change_taken_as_resolved": "0.95 eV"}}}, "warnings": ["Nothing tests how far the two crystals would react in time, or whether this interface could be grown. Other faces, endings or oxygen contents can give very different values."], "caution": "Some of these results are doubtful; see the notes after them.", "substrate": {"formula": "ZrOS", "space_group": "P2_13", "lattice_lengths_A": [5.708, 5.708, 5.708], "face": "(110)", "cells_in_the_ending": 1, "outer_planes_before_relaxing": "S, ZrOS at 0.7 Å, ZrO at 1.3 Å, ZrO at 2.0 Å", "on_the_relaxed_bare_face": "each element's outermost atom lies at a depth of 0.0 Å for S, 0.8 Å for O and 1.0 Å for Zr", "hse06_gap_eV": 3.48, "r2scan_rvv10_gap_without_spin_orbit_coupling_eV": 2.82, "spin_orbit_coupling_included": true, "bare_ionisation_energy_eV": 7.02, "bare_electron_affinity_eV": 3.54}, "film": {"formula": "Ca3PN", "space_group": "Pm-3m", "lattice_lengths_A": [4.697, 4.697, 4.697], "face": "(110)", "cells_in_the_ending": 1, "outer_planes_before_relaxing": "Ca, CaPN at 1.7 Å (the cut goes through a plane of Ca₂, and leaves it partly filled, with Ca)", "on_the_relaxed_bare_face": "each element's outermost atom lies at a depth of 0.0 Å for Ca, 1.0 Å for N and 1.3 Å for P", "note": "The lattice lengths are the unstrained crystal's, and the bare levels the strained film's.", "hse06_gap_eV": 1.62, "r2scan_rvv10_gap_without_spin_orbit_coupling_eV": 1.11, "spin_orbit_coupling_included": false, "bare_ionisation_energy_eV": 2.11, "bare_electron_affinity_eV": 0.49}, "fit": "3 cells of Ca₃PN(110) on 2 of ZrOS(110), with [1-11] along [1-10], in 92.2 Å² and 225 atoms; the film is strained by −0.8% and −0.8% in the plane and +0.5% along its normal", "values": {"valence_offset_eV": 2.86, "conduction_offset_eV": 0.99, "work_of_separation_J_per_m2": 1.25, "shortest_distance_across_A": 1.9, "interface_dipole_eV": -2.05, "alignment": "staggered (type II), with the lower conduction edge in ZrOS and the higher valence edge in Ca₃PN"}, "standard_errors": {"valence_offset_eV": 0.2, "conduction_offset_eV": 0.2, "interface_dipole_eV": 0.2}, "definitions": {"valence_offset_eV": "The film's valence edge less the substrate's.", "conduction_offset_eV": "The film's conduction edge less the substrate's.", "work_of_separation_J_per_m2": "The energy to part the interface into two relaxed slabs, with the film still strained.", "shortest_distance_across_A": "The shortest distance between an atom of the substrate and one of the film.", "interface_dipole_eV": "How far joining raises the film's levels against the substrate's, from where a common vacuum level puts them.", "standard_errors": "Rough allowances for tied endings, a field in a slab, charge in r²SCAN's bands or a semimetal's gap on the k-mesh. They aren't statistical, and leave out the method's own error."}, "search": ["the learned potential PET-MAD, with D3's dispersion, relaxed 32 placings, and has a work of separation of 1.51 J/m² for this one", "ZrOS ends, before relaxing and in one cell of its face, in S, ZrOS at 0.7 Å, ZrO at 1.3 Å, ZrO at 2.0 Å", "Ca₃PN ends, before relaxing and in one cell of its face, in Ca, CaPN at 1.7 Å (the cut goes through a plane of Ca₂, and leaves it partly filled, with Ca)"], "other_endings": [], "bonding": "shortest distance across 1.90 Å (N–Zr, the film's atom first); contacts within 1.17 times their covalent radii and 0.7 Å of both atoms' shortest: N–Zr 1.1 per nm² at 1.90 Å, Ca–O 3.3 per nm² at 2.38–2.64 Å, Ca–S 6.5 per nm² at 2.67–3.18 Å", "structure": {"cell_A": [[0.0, 8.072, 0.0], [-11.416, 0.0, 0.0], [0.0, 0.0, 57.6]], "symbols": "S Zr O S Zr O O Zr Zr O S S S Zr O S Zr O O Zr Zr O S S S Zr O S Zr O O Zr Zr O S S S Zr O S Zr O O Zr Zr O S S S Zr O S Zr O O Zr Zr O S S S Zr O S Zr O O Zr Zr O S S S Zr O S Zr O O Zr Zr O S S S Zr O S Zr O O Zr Zr O S S S Zr O S Zr O O Zr Zr O S S S Zr O S Zr O O Zr Zr O S S Ca Ca P N Ca Ca Ca P N Ca Ca Ca P N Ca Ca Ca P N Ca Ca Ca P N Ca Ca Ca P N Ca Ca Ca P N Ca Ca Ca P N Ca Ca Ca P N Ca Ca Ca P N Ca Ca Ca P N Ca Ca Ca P N Ca Ca Ca P N Ca Ca Ca P N Ca Ca Ca P N Ca Ca Ca P N Ca Ca Ca P N Ca Ca Ca P N Ca Ca Ca P N Ca Ca Ca P N Ca Ca Ca P N Ca", "substrate_atoms": 120, "positions_from_the_learned_potential_A": [[-0.58, 6.31, 7.01], [-0.98, 0.52, 8.02], [-3.36, 5.16, 7.78], [-5.43, 2.59, 7.5], [-1.86, 4.04, 8.34], [-2.5, 1.99, 8.32], [-5.07, 8.05, 9.05], [-4.64, 5.97, 9.05], [-3.89, 1.51, 9.75], [-0.54, 4.8, 9.71], [-2.39, 7.42, 9.8], [-3.32, 4.02, 10.45], [-0.5, 2.03, 11.05], [-1.0, 4.63, 11.76], [-3.4, 1.27, 11.77], [-5.23, 6.72, 11.76], [-1.83, 0.0, 12.34], [-2.31, 6.05, 12.53], [-5.17, 4.04, 13.02], [-4.69, 2.02, 13.21], [-3.88, 5.48, 13.78], [-0.54, 0.76, 13.78], [-2.38, 3.37, 13.78], [-3.33, 0.0, 14.45], [-0.47, 6.05, 15.13], [-1.02, 0.57, 15.8], [-3.39, 5.29, 15.8], [-5.24, 2.69, 15.8], [-1.83, 4.04, 16.37], [-2.31, 2.02, 16.56], [-5.17, 0.0, 17.05], [-4.69, 6.05, 17.25], [-3.88, 1.45, 17.82], [-0.54, 4.8, 17.82], [-2.38, 7.4, 17.82], [-3.33, 4.04, 18.49], [-0.47, 2.02, 19.17], [-1.02, 4.61, 19.84], [-3.39, 1.25, 19.84], [-5.24, 6.72, 19.84], [-1.83, 0.0, 20.41], [-2.31, 6.05, 20.6], [-5.17, 4.04, 21.09], [-4.71, 2.02, 21.24], [-3.88, 5.46, 21.83], [-0.51, 0.76, 21.81], [-2.38, 3.37, 21.88], [-3.32, 0.04, 22.71], [-0.48, 6.04, 23.17], [-0.86, 0.51, 23.78], [-3.37, 5.28, 23.89], [-5.33, 2.72, 23.74], [-1.74, 4.06, 24.47], [-2.06, 1.93, 24.64], [-5.43, 8.05, 25.13], [-4.8, 6.02, 25.16], [-3.88, 1.36, 25.22], [-0.59, 4.91, 25.93], [-2.97, 7.45, 26.51], [-3.55, 3.69, 26.38], [-6.29, 6.31, 7.01], [-6.69, 0.52, 8.02], [-9.07, 5.16, 7.78], [-11.14, 2.59, 7.5], [-7.57, 4.04, 8.34], [-8.2, 1.99, 8.32], [-10.78, 8.05, 9.05], [-10.35, 5.97, 9.05], [-9.59, 1.51, 9.75], [-6.25, 4.8, 9.71], [-8.1, 7.42, 9.8], [-9.03, 4.02, 10.45], [-6.21, 2.03, 11.05], [-6.71, 4.63, 11.76], [-9.11, 1.27, 11.77], [-10.94, 6.72, 11.76], [-7.54, 0.0, 12.34], [-8.02, 6.05, 12.53], [-10.88, 4.04, 13.02], [-10.39, 2.02, 13.21], [-9.58, 5.48, 13.78], [-6.25, 0.76, 13.78], [-8.09, 3.37, 13.78], [-9.03, 0.0, 14.45], [-6.18, 6.05, 15.13], [-6.73, 0.57, 15.8], [-9.1, 5.29, 15.8], [-10.94, 2.69, 15.8], [-7.54, 4.04, 16.37], [-8.02, 2.02, 16.56], [-10.88, 0.0, 17.05], [-10.39, 6.05, 17.25], [-9.58, 1.45, 17.82], [-6.25, 4.8, 17.82], [-8.09, 7.4, 17.82], [-9.03, 4.04, 18.49], [-6.18, 2.02, 19.17], [-6.73, 4.61, 19.84], [-9.1, 1.25, 19.84], [-10.94, 6.72, 19.84], [-7.54, 0.0, 20.41], [-8.02, 6.05, 20.6], [-10.88, 4.04, 21.09], [-10.37, 2.04, 21.23], [-9.58, 5.47, 21.79], [-6.28, 0.75, 21.87], [-8.09, 3.34, 21.88], [-9.13, 8.07, 22.59], [-6.23, 6.04, 23.11], [-6.91, 0.59, 23.85], [-9.09, 5.3, 23.83], [-10.88, 2.67, 23.9], [-7.57, 4.05, 24.49], [-7.91, 2.04, 24.86], [-11.19, 7.96, 25.47], [-10.39, 5.97, 25.25], [-9.75, 1.48, 26.05], [-6.28, 4.91, 25.87], [-8.31, 7.42, 26.19], [-9.19, 4.07, 26.54], [-3.48, 2.57, 50.59], [-4.01, 5.87, 49.62], [-2.21, 0.35, 49.24], [-2.35, 4.18, 49.55], [-1.19, 5.82, 48.04], [-3.05, 3.19, 47.57], [-2.29, 0.23, 46.15], [-4.13, 5.69, 46.07], [-0.35, 7.01, 46.16], [-3.21, 2.96, 44.5], [-1.31, 5.65, 44.5], [-4.16, 5.65, 42.83], [-2.26, 0.27, 42.83], [-2.26, 4.3, 42.83], [-1.31, 5.65, 41.16], [-3.21, 2.96, 41.16], [-2.26, 0.27, 39.49], [-4.16, 5.65, 39.49], [-0.36, 7.0, 39.49], [-3.21, 2.96, 37.82], [-1.31, 5.65, 37.82], [-4.16, 5.65, 36.15], [-2.26, 0.27, 36.15], [-2.26, 4.3, 36.15], [-1.31, 5.65, 34.48], [-3.21, 2.96, 34.48], [-2.42, 0.04, 32.88], [-4.16, 5.6, 33.07], [-0.34, 7.04, 32.83], [-2.73, 3.02, 31.45], [-1.09, 5.63, 30.96], [-3.79, 5.98, 28.99], [-2.26, 0.27, 30.03], [-2.25, 4.18, 29.49], [-3.61, 2.47, 28.7], [-11.09, 7.95, 50.59], [-0.2, 3.18, 49.62], [-9.82, 5.73, 49.24], [-9.96, 1.49, 49.55], [-8.8, 3.13, 48.04], [-10.66, 0.5, 47.57], [-9.9, 5.61, 46.15], [-0.33, 3.0, 46.07], [-7.96, 4.32, 46.16], [-10.82, 0.27, 44.5], [-8.92, 2.96, 44.5], [-0.36, 2.96, 42.83], [-9.87, 5.65, 42.83], [-9.87, 1.61, 42.83], [-8.92, 2.96, 41.16], [-10.82, 0.27, 41.16], [-9.87, 5.65, 39.49], [-0.36, 2.96, 39.49], [-7.97, 4.3, 39.49], [-10.82, 0.27, 37.82], [-8.92, 2.96, 37.82], [-0.36, 2.96, 36.15], [-9.87, 5.65, 36.15], [-9.87, 1.61, 36.15], [-8.92, 2.96, 34.48], [-10.82, 0.27, 34.48], [-9.76, 5.83, 32.79], [-0.24, 3.0, 33.03], [-7.97, 4.33, 32.78], [-10.99, 0.42, 31.22], [-8.94, 3.3, 30.98], [-0.3, 3.77, 28.12], [-9.89, 5.96, 29.71], [-10.46, 1.57, 27.85], [-0.43, 7.81, 27.91], [-7.29, 5.26, 50.59], [-7.81, 0.49, 49.62], [-6.01, 3.04, 49.24], [-6.15, 6.87, 49.55], [-4.99, 0.44, 48.04], [-6.86, 5.88, 47.57], [-6.1, 2.92, 46.15], [-7.94, 0.31, 46.07], [-4.15, 1.63, 46.16], [-7.02, 5.65, 44.5], [-5.12, 0.27, 44.5], [-7.97, 0.27, 42.83], [-6.07, 2.96, 42.83], [-6.07, 7.0, 42.83], [-5.12, 0.27, 41.16], [-7.02, 5.65, 41.16], [-6.07, 2.96, 39.49], [-7.97, 0.27, 39.49], [-4.16, 1.61, 39.49], [-7.02, 5.65, 37.82], [-5.12, 0.27, 37.82], [-7.97, 0.27, 36.15], [-6.07, 2.96, 36.15], [-6.07, 7.0, 36.15], [-5.12, 0.27, 34.48], [-7.02, 5.65, 34.48], [-6.09, 2.89, 32.73], [-7.96, 0.27, 33.0], [-4.15, 1.61, 32.84], [-6.71, 5.68, 31.21], [-5.13, 0.36, 30.96], [-7.75, 0.2, 28.89], [-6.32, 2.86, 29.75], [-6.02, 6.82, 29.35], [-7.15, 5.17, 28.01]], "relaxed_positions_A": [[-0.58, 6.31, 7.01], [-0.98, 0.52, 8.02], [-3.36, 5.16, 7.78], [-5.43, 2.59, 7.5], [-1.86, 4.04, 8.34], [-2.5, 1.99, 8.32], [-5.07, 8.05, 9.05], [-4.64, 5.97, 9.05], [-3.89, 1.51, 9.75], [-0.54, 4.8, 9.71], [-2.39, 7.42, 9.8], [-3.32, 4.02, 10.45], [-0.5, 2.03, 11.05], [-1.0, 4.63, 11.76], [-3.4, 1.27, 11.77], [-5.23, 6.72, 11.76], [-1.83, 0.0, 12.34], [-2.31, 6.05, 12.53], [-5.17, 4.04, 13.02], [-4.69, 2.02, 13.21], [-3.88, 5.48, 13.78], [-0.54, 0.76, 13.78], [-2.38, 3.37, 13.78], [-3.33, 0.0, 14.45], [-0.47, 6.05, 15.13], [-1.02, 0.57, 15.8], [-3.39, 5.29, 15.8], [-5.24, 2.69, 15.8], [-1.83, 4.04, 16.37], [-2.31, 2.02, 16.56], [-5.17, 0.0, 17.05], [-4.69, 6.05, 17.25], [-3.88, 1.45, 17.82], [-0.54, 4.8, 17.82], [-2.38, 7.4, 17.82], [-3.33, 4.04, 18.49], [-0.47, 2.02, 19.17], [-1.02, 4.61, 19.84], [-3.39, 1.25, 19.84], [-5.24, 6.72, 19.84], [-1.83, 0.0, 20.41], [-2.31, 6.05, 20.6], [-5.17, 4.04, 21.09], [-4.71, 2.02, 21.27], [-3.87, 5.46, 21.87], [-0.53, 0.75, 21.84], [-2.38, 3.36, 21.86], [-3.33, 0.01, 22.6], [-0.47, 6.04, 23.18], [-0.95, 0.5, 23.85], [-3.37, 5.29, 23.88], [-5.27, 2.71, 23.76], [-1.75, 4.08, 24.53], [-2.16, 1.97, 24.63], [-5.39, 8.09, 25.19], [-4.76, 6.06, 25.2], [-3.9, 1.45, 25.45], [-0.55, 4.89, 25.92], [-2.76, 7.42, 26.31], [-3.52, 3.81, 26.43], [-6.29, 6.31, 7.01], [-6.69, 0.52, 8.02], [-9.07, 5.16, 7.78], [-11.14, 2.59, 7.5], [-7.57, 4.04, 8.34], [-8.2, 1.99, 8.32], [-10.78, 8.05, 9.05], [-10.35, 5.97, 9.05], [-9.59, 1.51, 9.75], [-6.25, 4.8, 9.71], [-8.1, 7.42, 9.8], [-9.03, 4.02, 10.45], [-6.21, 2.03, 11.05], [-6.71, 4.63, 11.76], [-9.11, 1.27, 11.77], [-10.94, 6.72, 11.76], [-7.54, 0.0, 12.34], [-8.02, 6.05, 12.53], [-10.88, 4.04, 13.02], [-10.39, 2.02, 13.21], [-9.58, 5.48, 13.78], [-6.25, 0.76, 13.78], [-8.09, 3.37, 13.78], [-9.03, 0.0, 14.45], [-6.18, 6.05, 15.13], [-6.73, 0.57, 15.8], [-9.1, 5.29, 15.8], [-10.94, 2.69, 15.8], [-7.54, 4.04, 16.37], [-8.02, 2.02, 16.56], [-10.88, 0.0, 17.05], [-10.39, 6.05, 17.25], [-9.58, 1.45, 17.82], [-6.25, 4.8, 17.82], [-8.09, 7.4, 17.82], [-9.03, 4.04, 18.49], [-6.18, 2.02, 19.17], [-6.73, 4.61, 19.84], [-9.1, 1.25, 19.84], [-10.94, 6.72, 19.84], [-7.54, 0.0, 20.41], [-8.02, 6.05, 20.6], [-10.88, 4.04, 21.09], [-10.39, 2.03, 21.28], [-9.58, 5.47, 21.84], [-6.28, 0.76, 21.85], [-8.09, 3.36, 21.86], [-9.1, 8.08, 22.56], [-6.2, 6.06, 23.13], [-6.87, 0.6, 23.9], [-9.08, 5.31, 23.83], [-10.93, 2.65, 23.89], [-7.52, 4.08, 24.52], [-7.89, 2.07, 24.8], [-11.16, 7.97, 25.41], [-10.36, 5.99, 25.28], [-9.75, 1.51, 26.03], [-6.25, 4.94, 25.87], [-8.26, 7.46, 26.13], [-9.13, 4.08, 26.5], [-3.38, 2.57, 50.64], [-3.91, 5.87, 49.67], [-2.11, 0.35, 49.28], [-2.25, 4.18, 49.59], [-1.09, 5.83, 48.08], [-2.95, 3.19, 47.61], [-2.19, 0.23, 46.2], [-4.03, 5.69, 46.11], [-0.25, 7.01, 46.2], [-3.11, 2.96, 44.54], [-1.21, 5.65, 44.54], [-4.06, 5.65, 42.87], [-2.16, 0.27, 42.87], [-2.16, 4.31, 42.87], [-1.21, 5.65, 41.2], [-3.11, 2.96, 41.2], [-2.16, 0.27, 39.53], [-4.06, 5.65, 39.53], [-0.26, 7.0, 39.53], [-3.11, 2.96, 37.86], [-1.21, 5.65, 37.86], [-4.06, 5.65, 36.19], [-2.16, 0.27, 36.19], [-2.16, 4.31, 36.19], [-1.21, 5.65, 34.52], [-3.11, 2.96, 34.52], [-2.32, 0.05, 32.92], [-4.06, 5.61, 33.05], [-0.25, 7.04, 32.84], [-2.61, 3.0, 31.49], [-1.05, 5.67, 31.02], [-3.71, 6.01, 29.0], [-2.21, 0.28, 30.02], [-2.2, 4.21, 29.51], [-3.54, 2.52, 28.76], [-10.99, 7.96, 50.64], [-0.1, 3.18, 49.67], [-9.72, 5.73, 49.28], [-9.86, 1.49, 49.59], [-8.7, 3.14, 48.08], [-10.56, 0.5, 47.61], [-9.8, 5.61, 46.2], [-0.23, 3.0, 46.11], [-7.86, 4.32, 46.2], [-10.72, 0.27, 44.54], [-8.82, 2.96, 44.54], [-0.26, 2.96, 42.87], [-9.77, 5.65, 42.87], [-9.77, 1.62, 42.87], [-8.82, 2.96, 41.2], [-10.72, 0.27, 41.2], [-9.77, 5.65, 39.53], [-0.26, 2.96, 39.53], [-7.87, 4.31, 39.53], [-10.72, 0.27, 37.86], [-8.82, 2.96, 37.86], [-0.26, 2.96, 36.19], [-9.77, 5.65, 36.19], [-9.77, 1.62, 36.19], [-8.82, 2.96, 34.52], [-10.72, 0.27, 34.52], [-9.68, 5.82, 32.79], [-0.12, 3.01, 33.0], [-7.87, 4.33, 32.78], [-10.91, 0.43, 31.28], [-8.84, 3.19, 31.11], [-0.23, 3.83, 28.22], [-9.89, 6.02, 29.6], [-10.51, 1.63, 27.77], [-0.39, 7.82, 27.97], [-7.19, 5.26, 50.64], [-7.71, 0.49, 49.67], [-5.91, 3.04, 49.28], [-6.05, 6.87, 49.59], [-4.89, 0.45, 48.08], [-6.76, 5.88, 47.61], [-6.0, 2.92, 46.2], [-7.84, 0.31, 46.11], [-4.05, 1.63, 46.2], [-6.92, 5.65, 44.54], [-5.02, 0.27, 44.54], [-7.87, 0.27, 42.87], [-5.97, 2.96, 42.87], [-5.97, 7.0, 42.87], [-5.02, 0.27, 41.2], [-6.92, 5.65, 41.2], [-5.97, 2.96, 39.53], [-7.87, 0.27, 39.53], [-4.06, 1.62, 39.53], [-6.92, 5.65, 37.86], [-5.02, 0.27, 37.86], [-7.87, 0.27, 36.19], [-5.97, 2.96, 36.19], [-5.97, 7.0, 36.19], [-5.02, 0.27, 34.52], [-6.92, 5.65, 34.52], [-5.97, 2.9, 32.79], [-7.88, 0.29, 32.93], [-4.05, 1.62, 32.85], [-6.58, 5.64, 31.24], [-5.03, 0.35, 31.02], [-7.65, 0.15, 28.94], [-6.28, 2.79, 29.72], [-5.95, 6.75, 29.32], [-7.11, 5.1, 28.08]], "largest_force_eV_per_A": 0.036}, "notes_on_the_results": {"warnings": ["Alone, the slab of Ca₃PN has states deep in its gap, as a face that isn't fully reconstructed does. Its bare levels, the dipole and the work may therefore be far from a real surface's, and so may the line-up where the crystals hardly bond.", "In r²SCAN's narrower gaps the two crystals' bands overlap, so charge that passes between them may make the offsets too small.", "The joined cell has rearranged, moving an atom of N in Ca₃PN by 1.9 Å, and another search could end elsewhere.", "The crystals have begun to react or mix, and the values include that. These atoms have lost at least half of their shortest bonds to their own crystal, and are bonded to the other: 1 N of Ca₃PN (from Ca to Zr) and 1 Ca of Ca₃PN (from N to S)."]}, "run_times": ["structure search with the learned potential PET-MAD and D3 (225 atoms): 437 s on 16 vCPUs (AMD EPYC).", "r²SCAN+rVV10 potentials and edges of a bulk crystal in our DFT code, 2 runs (5 to 12 atoms): 4 to 5 s each on 16 vCPUs (AMD EPYC).", "HSE06 band edges of a bulk crystal in our DFT code, 2 runs (5 to 12 atoms): 7 to 12 s each on 16 vCPUs (AMD EPYC).", "r²SCAN+rVV10 relaxation of a slab in our DFT code, 3 runs (105 to 225 atoms): 52 to 1,436 s each on 16 vCPUs (AMD EPYC, Intel Xeon).", "r²SCAN+rVV10 single point of a slab in our DFT code, 3 runs (105 to 225 atoms): 45 to 1,405 s each on 16 vCPUs (AMD EPYC, Intel Xeon)."]}